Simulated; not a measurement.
{"formula": "CdAt2", "space_group": "P-3m1", "property": "relaxed structure and formation energy", "method": {"name": "r²SCAN+rVV10", "program": "our DFT code", "known_error": "On layered crystals in our tests, it missed measured formation enthalpies by 0.08 eV per atom and volumes by 1.9% on average."}, "notes": ["A learned potential took the relaxation's first steps, and DFT finished it. No distortion of lower symmetry was looked for, except any that an order of spins or orbitals brings, so the crystal may be unstable against one.", "The values with spin–orbit coupling rest on a further run, with no atom moved. All the others leave it out. In our tests on six compounds, our DFT code and VASP differed by 0.01 eV per atom on average in the coupling's effect on the formation energy.", "The hull is built from a list of measured and predicted phases of these elements, in the same method. Most of those were relaxed by a learned potential and then loosely by DFT, which in a few left the potential's cell as it was.", "Nearly all the compounds of At from which the hull is built are copies of like elements' compounds, so a missing competing phase is likelier than usual.", "Spin–orbit coupling, left out unless a result names it, is strong in At. In our r²SCAN tests it raised four astatides' formation energies by 0.2 eV per At atom, lowered KAtF₄'s by as much, and narrowed the astatides' gaps by up to 0.9 eV.", "Astatine has no stable isotope, so this crystal is radioactive.", "The gap in r²SCAN+rVV10 is typically 20 to 30% too narrow, by our tests.", "With spin–orbit coupling a gap in r²SCAN+rVV10 is usually too narrow, so it needn't be nearer the real one than the gap without."], "values": {"formation_energy_eV_per_atom": -0.52, "energy_above_hull_meV_per_atom": 0, "band_gap_eV": 1.81, "gap_is_direct": false, "least_direct_gap_eV": 2.01, "density_g_per_cm3": 7.64, "volume_Å3_per_atom": 38.59, "magnetic_order": "none", "formation_energy_with_spin_orbit_eV_per_atom": -0.431, "band_gap_with_spin_orbit_eV": 1.01, "least_direct_gap_with_spin_orbit_eV": 1.2, "dimensions_of_bonding": 2, "is_polar": false, "nearest_neighbours_Å": {"Cd–At": 3.08}, "neighbours": {"Cd": "6 At at 3.08 Å [CdAt₆ octahedron]", "At": "3 Cd at 3.08 Å"}, "lowest_mixture_of_other_formulas": [{"formula": "Cd13At28", "space_group": "P3m1", "share_of_atoms": 0.976, "formation_energy_eV_per_atom": -0.467, "structure_is_by_analogy": true}, {"formula": "Cd", "share_of_atoms": 0.024}], "energy_above_that_mixture_meV_per_atom": -64}, "structure": {"cell": {"a": 4.35, "c": 7.065}, "sites": [["Cd", "1a", 0, 0, 0], ["At", "2d", "1/3", "2/3", 0.2534]], "relaxed_in": "r²SCAN+rVV10", "before_relaxation": {"source": "a guess, made by putting other elements into another crystal's structure, with its cell estimated from like compounds, by learned potentials and a fit to DFT's volumes", "space_group": "P-3m1", "cell": {"a": 4.374, "c": 7.449}, "sites": [["Cd", "1a", 0, 0, 0], ["At", "2d", "1/3", "2/3", 0.2486]]}}, "notes_on_the_results": {"notes": ["The strongest bonds, judged by their lengths, form layers, and the shortest contact between those is At–At at 4.29 Å.", "The formation energy is relative to hcp Cd and solid At₂ (a calculated form, as the solid has never been made).", "Another structure of this formula, one built by analogy with a form of CdI₂, in space group R-3m, is level with the crystal, and has nearly the same volume.", "The relaxed crystal is itself among the listed phases, one built by analogy with a form of CdI₂.", "No moments survive from a start with parallel spins.", "The band gap is indirect, from a point near k = (0.1, 0, 0.24) to Γ. At their nearest, the two edges' k-points lie 0.27 Å⁻¹ apart. The least direct gap lies at Γ. Here k is in the reciprocal axes of the conventional cell."]}, "run_times": {"relaxation_and_ground_state": ["The learned potential PET-MAD, first guess at the structure, which DFT may not use (3 atoms): 9 s on 4 vCPUs (AMD EPYC).", "Our DFT code, r²SCAN+rVV10 single point, 2 runs (3 atoms): 8 s (75 k-points) and 26 s (108 k-points, spin-polarised) on 4 vCPUs (Intel Xeon).", "Our DFT code, r²SCAN+rVV10 relaxation, 2 runs (3 atoms): 73 s (108 k-points, 21 steps) and 73 s (450 k-points, 6 steps) on 4 vCPUs.", "Our DFT code, r²SCAN+rVV10 single point with band energies, 3 runs (3 atoms, 108 k-points): from 10 s (bands at 12 k-points) to 14 s (bands at 68 k-points) on 4 vCPUs (Intel Xeon), summing to 35 s.", "Our DFT code, r²SCAN+rVV10+SOC single point with band energies (3 atoms, 75 k-points, bands at 10 k-points): 35 s on 4 vCPUs (Intel Xeon).", "Our DFT code, r²SCAN+rVV10+SOC single point with band energies (3 atoms, 75 k-points, with a search for the band edges over many further k-points): 35 s on 16 vCPUs (Intel Xeon).", "Together these used 27 vCPU-minutes."]}}